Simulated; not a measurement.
{"film": "amorphous InGaZnO₄ of low density (4.75 g/cm³)", "defect": "one H in an oxygen vacancy", "series": "Single H atoms in oxygen vacancies in amorphous InGaZnO₄ of low density (4.75 g/cm³), from site to site", "method": "Plane-wave PAW DFT in our DFT code, at the one k-point (¼, ¼, ¼) and at the film's own fixed lattice. r²SCAN found the structures, with the middle of a smooth cutoff at 330 eV in the searches and then at 540 eV. HSE06, DD-PBE0 and HISS are single points at those structures, at 510 eV. DD-PBE0 has 1/ε∞ = 0.337 of exact exchange, by the film's calculated ε∞, and HISS is a double range-separated hybrid. An even number of electrons was relaxed without spin, and then tested for a lower magnetic state in r²SCAN, but in the hybrids only at saddles with a narrow gap. \"HSE06, relaxed\" is no single point, but has each structure converged again in HSE06. At each charge DFT relaxed starting structures about the site, and for a full shell that stayed there a learned potential proposed more. The lowest form at the site was taken, which needn't be the lowest in the cell. Where hops were searched, it then settled, step by step, into any lower minimum that it reaches with its electrons kept, either over less than 0.2 eV or, if that minimum is no hop away, by a way no higher than its lowest hop. Values are for the settled form unless they say otherwise. Only forms with the H on metal were searched, and a hydroxyl beside trapped electrons may lie lower. Further electrons count as the defect's if a metal within 4.2 Å of the H has a good share of them, so their trap may be a new bond beside it. Some starts at −1 moved metals or an O by 1 to 3 Å to make room for one, and how fast such a form arises is unknown. The learned potential followed up only the first round of those starts, and only where that gave a new or lower form. A hop moves an O or H by over 1.5 Å to another site, or changes what an H is bonded to. It keeps any trapped electrons at every minimum and saddle on its way, and in r²SCAN has a barrier back of at least 0.15 eV. Its barrier is r²SCAN's highest saddle over the start, with no zero-point energy or correction for images. Where it has several, those within 0.1 eV of that one were tested too, and some lower ones, as where its prefactor is large. Its rate adds the waiting time over any of them that lengthens the wait by a quarter or more in some method. An untested one may still be the slowest. A rate is along that one way, and counts no time in any minimum but the start. A hop's end may fall further. A single hop may be undone, so these aren't the activation energies of diffusion. Climbing-image nudged elastic bands (NEBs) ran towards the likeliest neighbouring minima. A saddle was sought at each hump, and any that converged was relaxed down both sides, until saddles, or NEBs with no hump, joined the two ends, or a few rounds had run. The lowest hops found are given, with each sort of end in turn. Rates are from harmonic transition-state theory with quantum modes and no thermal expansion, times Skodje and Truhlar's tunnelling factor for a parabolic barrier. A prefactor is one saddle's rate divided by exp(−barrier/kT), so it includes the zero-point energy, which the barrier leaves out. Every method's rate has r²SCAN's prefactor, in which any other mode within 15 cm⁻¹ of zero counts as 15. The modes are the whole cell's, at the lower cutoff. Structures and charges are r²SCAN's. In, Ga and Zn count as bonded to O within 2.65, 2.35 and 2.5 Å, and to H within 2.45, 2.2 and 2.25. A bond to O is broken or made if it passes that by 0.15 Å on both sides. Coordinates are in Å from the O, the vacant site, the H or the middle of two H.", "film's_making": "The film is modelled by 8 cubic, periodic and stoichiometric cells of 168 atoms, with no surface and no hydrogen of their own. A learned potential cooled each from a melt, at 10 K/ps from 1,900 to 700 K, in a swollen box that it then released, which left it less dense, with wider voids. r²SCAN relaxed the cells to zero pressure, though a cube keeps a shear stress of about 1 GPa, and aged them: it put a vacancy (neutral, and +2) or a proton at each O, or a hydride beside each metal atom, relaxed, undid that and relaxed again, and kept any form that was over 0.04 eV lower with no O–O or metal–metal bond. A wider search can still find lower ones. A sputtered or ALD film isn't made so, and its structure may differ.", "known_errors": "At 34 sites r²SCAN's search was repeated with twice the effort and another seed. Of their 50 lowest barriers, 37 stayed within 0.05 eV. The rest moved by a median of 24%, and three several-fold, mostly as the defect began in another form. At the full cutoff and with opposite finite differences, 12 hops' r²SCAN prefactors moved by 0.08 of a decade (root mean square; 20%), but the harmonic approximation itself wasn't tested. Converged again in cells eight times as large, in r²SCAN at the lower cutoff, 61 barriers moved by 0.10 eV (root mean square; 12% of their mean), and most where the defect rearranges the film widely. Nine more had saddles whose filled level lay over r²SCAN's conduction edge or within 0.3 eV of it, and at least four of those ionised. Even with their electrons kept at the defect, the nine fell by 25% on average (17% in HSE06 at those structures), and two by over 75%. At the same structures, 31 r²SCAN barriers differed in VASP by 0.05 eV (root mean square; 6%). Against the RPA at the same structures, 36 barriers of defects with H were on average 12% lower in r²SCAN, and 7 to 8% in HSE06 and DD-PBE0, while HISS's scattered by 12%. For 24 of bare vacancies, the root mean square difference was 5% in HSE06 and DD-PBE0, 10% in r²SCAN and 14% in HISS.", "lab_check": "We found no measured barrier or rate that is known to be this defect's, so these values are unchecked. Models of films' anneals and transistors' drift that were built on like calculations have missed their tests against measurements.", "cell": {"atoms": "In24 Ga24 Zn24 O96", "side_Å": 13.98, "film's_density_g/cm³": 4.75}, "site": "cell 8, site 99 (In2GaZn), an O that was chosen at random, apart from its cell's others, but its defect then led to a lower form of the cell, in which it needn't be a typical one", "charges": [{"charge": "+1", "start": {"vacant_O_site_in_the_perfect_film": {"its_metals_(and_how_many_O_each_has)": "Ga at 1.88 Å (4 O), In at 2.10 Å (5 O), In at 2.22 Å (6 O), Zn at 2.48 Å (5 O)", "Bader_charge_e": -1.31, "electron's_potential_energy_over_the_mean_at_O_eV": -0.01}, "hydrogen_is": "H on metal", "hydrogen": [{"nearest_O_Å": 2.652, "its_metals": "Ga at 1.71 Å (3 O), In at 2.06 Å (5 O)", "Bader_charge_e": -0.48}]}, "search": "36 relaxations at neighbouring places, 20 NEBs and 36 saddles", "hops": [{"hop": "from H on metal to a hydroxyl", "saddles_on_the_way": 1, "H_moves_Å": [2.75], "film's_change": {"furthest_move": "O by 0.79 Å", "move_over_0.5_Å": "3 O", "bonds_broken": "1 In–O"}, "saddle": {"its_unstable_mode_moves_most": "H", "hydrogen": [{"nearest_O_Å": 1.48, "its_metals": "In at 2.00 Å (3 O), In at 2.38 Å (5 O)", "Bader_charge_e": 0.03}], "imaginary_wavenumber_cm⁻¹": 1155}, "end": {"hydrogen_is": "a hydroxyl", "hydrogen": [{"nearest_O_Å": 0.984, "next_O_Å": 2.0, "between_those_O_Å": 2.94, "nearest_O's_metals": "In at 2.21 Å (5 O), In at 2.25 Å (5 O), In at 2.30 Å (5 O)", "Bader_charge_e": 0.6}], "trapped_electrons": {"of_the_highest_filled_level": "In with 4 O has 23% (and gains 0.80 e), In with 5 O has 10% (and gains 0.28 e)", "closest_of_those_metals": "In–In at 3.07 Å, against 3.59 in the perfect film"}}, "end_over_the_start_eV": {"r²SCAN": -0.09, "HSE06": -0.16, "DD-PBE0": -0.07, "HISS": 0.02, "HSE06, relaxed": -0.16}, "barrier's_range_across_methods": {"eV": 0.11, "percent_of_their_mean": 8}, "repeats": [{"method": "Exact exchange with RPA correlation in our DFT code, on r²SCAN's orbitals, with a screening cutoff of 200 eV and at the same k-point and structures. The program warns of so coarse a mesh, but in one InGaZnO₄ cell a 2×2×2 one moved a level and two barriers by under 0.01 eV (about 1% of a barrier).", "barrier_eV": 1.43}], "zero-point_change_eV": -0.06, "rates": {"100 °C": {"prefactor_THz": 2100.0, "log10_of_the_rate_per_second": {"r²SCAN": -2.8, "HSE06": -2.0, "DD-PBE0": -2.7, "HISS": -3.4, "HSE06, relaxed": -2.0}, "range_in_decades": 1.4, "H's_rate_over_D's": 3.4}, "250 °C": {"prefactor_THz": 1000.0, "log10_of_the_rate_per_second": {"r²SCAN": 2.1, "HSE06": 2.6, "DD-PBE0": 2.1, "HISS": 1.6, "HSE06, relaxed": 2.6}, "range_in_decades": 1.0, "H's_rate_over_D's": 2.1}, "400 °C": {"prefactor_THz": 760.0, "log10_of_the_rate_per_second": {"r²SCAN": 4.8, "HSE06": 5.3, "DD-PBE0": 4.9, "HISS": 4.5, "HSE06, relaxed": 5.3}, "range_in_decades": 0.8, "H's_rate_over_D's": 1.8}}}, {"hop": "from H on metal to a hydroxyl", "saddles_on_the_way": 1, "H_moves_Å": [2.35], "film's_change": {"furthest_move": "O by 0.64 Å", "move_over_0.5_Å": "1 O", "bonds_broken": "1 In–O and 1 Zn–O"}, "saddle": {"its_unstable_mode_moves_most": "H", "hydrogen": [{"nearest_O_Å": 1.425, "next_O_Å": 2.65, "between_those_O_Å": 2.89, "nearest_O's_metals": "Ga at 1.85 Å (4 O), Zn at 2.02 Å (4 O), In at 2.31 Å (5 O)", "its_metals": "Ga at 1.90 Å (3 O)", "Bader_charge_e": 0.06}], "imaginary_wavenumber_cm⁻¹": 1364}, "end": {"hydrogen_is": "a hydroxyl", "hydrogen": [{"nearest_O_Å": 0.977, "next_O_Å": 2.14, "between_those_O_Å": 2.81, "nearest_O's_metals": "Ga at 1.89 Å (4 O), Zn at 2.07 Å (4 O), In at 2.47 Å (5 O)", "Bader_charge_e": 0.6}], "trapped_electrons": {"of_the_highest_filled_level": "In with 4 O has 22% (and gains 0.76 e), Ga with 3 O has 11% (and gains 0.37 e)", "closest_of_those_metals": "In–Ga at 2.72 Å, against 2.92 in the perfect film"}}, "end_over_the_start_eV": {"r²SCAN": 0.17, "HSE06": 0.09, "DD-PBE0": 0.19, "HISS": 0.29, "HSE06, relaxed": 0.09}, "barrier_eV": {"r²SCAN": 1.53, "HSE06": 1.7, "DD-PBE0": 1.85, "HISS": 2.01, "HSE06, relaxed": 1.71}, "barrier's_range_across_methods": {"eV": 0.48, "percent_of_their_mean": 27}, "zero-point_change_eV": -0.08, "rates": {"100 °C": {"prefactor_THz": 1200.0, "log10_of_the_rate_per_second": {"r²SCAN": -5.6, "HSE06": -7.9, "DD-PBE0": -9.9, "HISS": -12.1, "HSE06, relaxed": -8.0}, "range_in_decades": 6.5, "H's_rate_over_D's": 4.8}, "250 °C": {"prefactor_THz": 300.0, "log10_of_the_rate_per_second": {"r²SCAN": -0.3, "HSE06": -1.9, "DD-PBE0": -3.4, "HISS": -4.9, "HSE06, relaxed": -2.0}, "range_in_decades": 4.6, "H's_rate_over_D's": 2.3}, "400 °C": {"prefactor_THz": 190.0, "log10_of_the_rate_per_second": {"r²SCAN": 2.8, "HSE06": 1.6, "DD-PBE0": 0.4, "HISS": -0.8, "HSE06, relaxed": 1.5}, "range_in_decades": 3.6, "H's_rate_over_D's": 1.8}}}, {"hop": "H moves among the metals", "saddles_on_the_way": 1, "H_moves_Å": [4.23], "film's_change": {"furthest_move": "Ga by 0.98 Å", "move_over_0.5_Å": "1 Ga"}, "saddle": {"its_unstable_mode_moves_most": "H", "hydrogen": [{"nearest_O_Å": 2.14, "its_metals": "Ga at 1.60 Å (3 O), In at 1.98 Å (5 O), Ga at 2.04 Å (4 O)", "Bader_charge_e": -0.41}], "imaginary_wavenumber_cm⁻¹": 434}, "end": {"hydrogen_is": "H on metal", "hydrogen": [{"nearest_O_Å": 2.836, "its_metals": "Ga at 1.55 Å (3 O)", "Bader_charge_e": -0.37}]}, "end_over_the_start_eV": {"r²SCAN": 0.3, "HSE06": 0.32, "DD-PBE0": 0.36, "HISS": 0.38, "HSE06, relaxed": 0.32}, "barrier's_range_across_methods": {"eV": 0.32, "percent_of_their_mean": 11}, "zero-point_change_eV": -0.04, "rates": {"100 °C": {"prefactor_THz": 660.0, "log10_of_the_rate_per_second": {"r²SCAN": -22.1, "HSE06": -22.6, "DD-PBE0": -24.5, "HISS": -26.4, "HSE06, relaxed": -22.1}, "range_in_decades": 4.3, "H's_rate_over_D's": 1.1}, "250 °C": {"prefactor_THz": 700.0, "log10_of_the_rate_per_second": {"r²SCAN": -11.5, "HSE06": -11.8, "DD-PBE0": -13.2, "HISS": -14.6, "HSE06, relaxed": -11.5}, "range_in_decades": 3.0, "H's_rate_over_D's": 1.1}, "400 °C": {"prefactor_THz": 740.0, "log10_of_the_rate_per_second": {"r²SCAN": -5.6, "HSE06": -5.9, "DD-PBE0": -6.9, "HISS": -8.0, "HSE06, relaxed": -5.6}, "range_in_decades": 2.4, "H's_rate_over_D's": 1.2}}}]}], "note_on_the_runs": "A run of rough relaxations has up to four, with the time of all and the steps of the longest.", "run_times": ["rough r²SCAN relaxations of a search, in our DFT code, 9 runs (168 atoms): 414 to 765 s each on 8 vCPUs (AMD EPYC, Intel Xeon).", "rough r²SCAN bands, with their saddles and descents, in our DFT code, 20 runs (168 atoms): 818 to 3,390 s each on 8 vCPUs (AMD EPYC).", "r²SCAN saddle search and single point, in our DFT code, 3 runs (168 atoms): 272 to 537 s each on 8 vCPUs (AMD EPYC).", "single points in HSE06, DD-PBE0, HISS, with the search for lower states, in our DFT code, 6 runs (168 atoms): 42 to 68 s each on one H200.", "HSE06 saddle search and single point, in our DFT code, 3 runs (168 atoms): 40 to 57 s each on one H200.", "r²SCAN relaxation and single point, in our DFT code, 3 runs (168 atoms): 219 to 357 s each on 8 vCPUs (AMD EPYC).", "HSE06 relaxation and single point, in our DFT code, 3 runs (168 atoms): 24 to 36 s each on one H200.", "the whole cell's rough r²SCAN force constants, by finite differences, in our DFT code, 4 runs (168 atoms): 205 to 243 s each on one H200.", "single point with r²SCAN, then the RPA, in our DFT code, 2 runs (168 atoms): 136 to 138 s each on one H200."]}